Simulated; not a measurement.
{"formula": "La3Fe2Ge2N3", "space_group": "I4/mmm", "property": "magnetocrystalline anisotropy and orbital moments", "method": {"name": "r²SCAN with spin–orbit coupling, in the projected form, by second variation, summed by tetrahedra", "program": "dft", "known_error": "On 20 ferromagnetic metals in our tests, given their measured structures and orders, it had the measured easy direction for 16 and the anisotropy constant within a factor of two for 10, but another order can reverse its sign. r²SCAN has no unique form for spins that can tilt. On 60 random magnets with small cells, in the DFT code but with smearing, older PAW data and coarser k-meshes, the spin–orbit part in its multicollinear form, which we trust less, differed from the projected form's by a median of 21%, and had the other sign for 6. In the projected form, second variation came within 10% of self-consistent runs for 56 of the 58 of those that had both."}, "notes": ["The anisotropy is for 0 K, and includes the dipolar energy. We haven't tested the orbital moments against measurements.", "An element's sites are numbered as they come in the structure.", "The remaining notes are on the crystal's structure and ground state.", "r²SCAN can give a metal moments that are too large, or that the real one lacks, and can choose the wrong order."], "caution": "Some of these results are doubtful; see the notes after them.", "structure": {"cell": {"a": 3.799, "c": 23.355}, "sites": [["La", "2a", 0, 0, 0], ["La", "4e", 0, 0, 0.3872], ["Fe", "4d", 0, 0.5, 0.25], ["Ge", "4e", 0, 0, 0.1868], ["N", "2b", 0, 0, 0.5], ["N", "4e", 0, 0, 0.1051]], "relaxed_in": "r²SCAN", "starting_structure": "a guess, made by putting other elements into another crystal's structure, and relaxing or resizing it with learned potentials"}, "values": {"anisotropy_constant_MJ_per_m3": -0.013, "anisotropy_energy_meV_per_magnetic_atom": -0.0067, "easy_plane_at_right_angles_to": "c", "direction_is_clear_of_the_k_point_error": false, "spin_magnetisation_T": 0.3, "orbital_moments_μB": {"spins along c": {"La2": -0.001, "Fe": 0.062}, "spins along a": {"La2": -0.004, "Fe": 0.05}}}, "ground_state": {"method": "r²SCAN", "program": "dft", "energy_above_hull_meV_per_atom": 0, "magnetic_order": "ferromagnetic", "kind_of_order_is_decided_in_this_method": false}, "notes_on_the_results": {"notes": ["Spin–orbit coupling is added to the collinear state by second variation. In r²SCAN the spin moments within atomic spheres are Fe 2.47, Ge −0.04 μB.", "The spins come out lying in the plane at right angles to c. Along c they cost 0.0067 meV per magnetic atom more, so K = −0.0127 MJ/m³, to within about 0.0173 from the k-points and how they are summed. K is too near its error, so which direction is easier isn't settled.", "In meV per magnetic atom, the energy along a less that along c is made of +0.082 from spin–orbit coupling in second variation with smearing, −0.004 from removing the smearing and −0.085 from the dipolar fields between the atoms (without a sample's shape). Half the change in each element's spin–orbit energy is La −0.023, Fe +0.141, Ge −0.036, N −0.002. That splits what two elements cause together equally between them, and would add up to the first part if second order were exact.", "Orbital moments are means over a site's atoms, projected on orthogonalised (Löwdin) atomic orbitals, in second variation, and positive where parallel to the atom's spin.", "The anisotropy field 2|K|/M would be 0.106 T, but no field, magnetic hardness or energy product is given as a value, since K's sign isn't settled.", "The dipolar part is summed over the spin density of the run without spin–orbit coupling. It leaves out each atom's field on itself, taking an atom to be all the points that lie nearest to it. With touching spheres as the atoms, it would be −0.084 meV per magnetic atom, in place of −0.085.", "In its projected form, r²SCAN sees the spin density only along the direction that is being tested, so a tilt of the spins away from that direction has no exchange field.", "The finest k-mesh has 2,304 points. The directions' energies are summed on it by tetrahedra, which have no smearing but converge more slowly with the k-mesh. The density, the spin and orbital moments and the elements' shares have a Gaussian smearing of 0.1 eV. The PAW data and the cutoff, of 561 eV, are the defaults of the DFT code.", "The remaining notes are on the crystal's structure and ground state.", "The magnetic order is undecided, since the lowest states are too close to rank with confidence."]}, "run_times": {"this_property": ["r²SCAN single point (10 atoms, 288 k-points, spin-polarised): 63 s on 4 vCPUs (Intel Xeon).", "NumPy and SciPy, dipolar sum over the spin density: 13 s on 4 vCPUs (Intel Xeon).", "r²SCAN single point with force-theorem magnetic anisotropy, continued from the converged state (10 atoms, 288 k-points, 2,304-point k-mesh for the non-self-consistent bands, spin-polarised): 8.1 min on 4 vCPUs (Intel Xeon).", "Together these used 37 vCPU-minutes."]}}